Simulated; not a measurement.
{"material": "Fd-3m La₂Zr₂O₇(110) on I-42d CuInS₂(110)", "family": "junctions of semiconductors and insulators", "design": {"substrate": "CuInS2", "film": "La2Zr2O7", "fit": 1}, "method": "One abrupt interface between two stoichiometric slabs in vacuum, at 0 K, with the film strained to the substrate. Indices are on the axes of each space group's standard setting. Each crystal was relaxed beforehand in r²SCAN+rVV10 in VASP. The learned potential PET-MAD ranked its faces and endings, and with D3 chose the arrangement, and but for magnetic metals and some other magnets set the film's thinning and inner displacements and each slab's far face, which DFT holds as they are. r²SCAN+rVV10 in our DFT code (PAW, 480 eV, dipole correction) relaxed up to 6 Å on each side of the interface, and the same atoms of each slab alone, for up to three pairs of endings. The values are those of the pair with the highest work of separation less the cost of its two cuts, which is the potential's less what the bare slabs gain in DFT. Band edges are those of the unstrained bulk crystals in HSE06, plus any spin–orbit shift from r²SCAN in VASP, lined up by the atoms' potentials in each slab's middle, and followed to the interface along any field there.", "check_against_measurements": {"summary": "The valence offsets were compared with published measurements on 103 pairs, whatever face was measured, and the conduction offsets on 40, many of them derived from measured gaps. They were 0.91 and 0.93 eV off (root mean square). Half of the valence offsets were within 0.38 eV, but 19 missed by over 1 eV, and the worst by 3.9 eV. Sorted afterwards, those with a face that is said to be made neutral by a partly filled plane, or with a warning of a field, did no better than predicting no change, and those with a gap of over 6 eV were about 1.2 eV off. The work and the dipole are unchecked. About a fifth of the library was added after this comparison: most of its magnets, ordered alloys and semimetals, every crystal of over 24 atoms, and those with Pr, Nd or a noble gas.", "properties": {"valence offset": {"bar": "missed, with a mean error in a change of 0.92 eV, against a bar of 0.35 and 1.76 for predicting no change", "least_change_taken_as_resolved": "0.95 eV"}, "conduction offset": {"bar": "missed, with a mean error in a change of 0.70 eV, against a bar of 0.35 and 1.42 for predicting no change", "least_change_taken_as_resolved": "0.95 eV"}}}, "known_limit": "Our DFT code often warns that a k-mesh, which is shifted off Γ, lacks the crystal's symmetry. For 107 bulk crystals with that warning, the HSE06 gaps were within 0.1 eV of VASP's. Its effect on the slabs is untested.", "warnings": ["Nothing tests how far the two crystals would react in time, or whether this interface could be grown. Other faces, endings or oxygen contents can give very different values."], "caution": "Some of these results are doubtful; see the notes after them.", "substrate": {"formula": "CuInS2", "space_group": "I-42d", "lattice_lengths_A": [5.497, 5.497, 11.102], "face": "(110)", "cells_in_the_ending": 1, "outer_planes_before_relaxing": "CuInS₂, CuInS₂ at 2.1 Å", "on_the_relaxed_bare_face": "each element's outermost atom lies at a depth of 0.0 Å for S, 0.7 Å for In and 0.8 Å for Cu", "hse06_gap_eV": 1.19, "r2scan_rvv10_gap_without_spin_orbit_coupling_eV": 0.36, "spin_orbit_coupling_included": true, "bare_ionisation_energy_eV": 5.83, "bare_electron_affinity_eV": 4.64}, "film": {"formula": "La2Zr2O7", "space_group": "Fd-3m", "lattice_lengths_A": [10.784, 10.784, 10.784], "face": "(110)", "cells_in_the_ending": 1, "outer_planes_before_relaxing": "O₂, LaZr at 0.3 Å, O₂ at 0.7 Å, La₂Zr₂O₆ at 2.2 Å (the cut goes through a plane of O₄, and leaves it partly filled, with O₂)", "on_the_relaxed_bare_face": "each element's outermost atom lies at a depth of 0.0 Å for O, 0.2 Å for La and 0.3 Å for Zr", "note": "The lattice lengths are the unstrained crystal's, and the bare levels the strained film's.", "hse06_gap_eV": 5.55, "r2scan_rvv10_gap_without_spin_orbit_coupling_eV": 4.49, "spin_orbit_coupling_included": true, "bare_ionisation_energy_eV": 6.67, "bare_electron_affinity_eV": 1.12}, "fit": "1 cell of La₂Zr₂O₇(110) on 2 of CuInS₂(110), with [1-10] along [1-10], in 86.3 Å² and 206 atoms; the film is strained by +2.9% and +1.9% in the plane and −1.5% along its normal", "values": {"valence_offset_eV": -2.32, "conduction_offset_eV": 2.03, "work_of_separation_J_per_m2": 0.73, "shortest_distance_across_A": 2.04, "interface_dipole_eV": -1.48, "alignment": "straddling (type I), with the lower conduction edge in CuInS₂ and the higher valence edge in CuInS₂"}, "standard_errors": {}, "definitions": {"valence_offset_eV": "The film's valence edge less the substrate's.", "conduction_offset_eV": "The film's conduction edge less the substrate's.", "work_of_separation_J_per_m2": "The energy to part the interface into two relaxed slabs, with the film still strained.", "shortest_distance_across_A": "The shortest distance between an atom of the substrate and one of the film.", "interface_dipole_eV": "How far joining raises the film's levels against the substrate's, from where a common vacuum level puts them."}, "search": ["the learned potential PET-MAD, with D3's dispersion, relaxed 32 placings, and has a work of separation of 0.74 J/m² for this one", "CuInS₂ ends, before relaxing and in one cell of its face, in CuInS₂, CuInS₂ at 2.1 Å", "La₂Zr₂O₇ ends, before relaxing and in one cell of its face, in O₂, LaZr at 0.3 Å, O₂ at 0.7 Å, La₂Zr₂O₆ at 2.2 Å (the cut goes through a plane of O₄, and leaves it partly filled, with O₂)"], "other_endings": [], "bonding": "shortest distance across 2.04 Å (O–Cu, the film's atom first); contacts within 1.17 times their covalent radii and 0.7 Å of both atoms' shortest: O–Cu 1.2 per nm² at 2.04 Å, O–In 1.2 per nm² at 2.09 Å, La–S 1.2 per nm² at 2.91 Å, Zr–S 1.2 per nm² at 2.93 Å", "structure": {"cell_A": [[4.459, 6.368, 0.0], [-9.094, 6.368, 0.0], [0.0, 0.0, 56.0]], "symbols": "S Cu In S S Cu In S S Cu In S S Cu In S S Cu In S S Cu In S S Cu In S S Cu In S S Cu In S S Cu In S S Cu In S S Cu In S S Cu In S S Cu In S S Cu In S S Cu In S S Cu In S S Cu In S S Cu In S S Cu In S S Cu In S S Cu In S S Cu In S S Cu In S O O La Zr O O La La Zr Zr O O O O O O O O O O La La Zr Zr O O O O La La Zr Zr O O O O O O O O O O La La Zr Zr O O O O La La Zr Zr O O O O O O O O O O La La Zr Zr O O O O La La Zr Zr O O O O O O O O O O La La Zr Zr O O O O La La Zr Zr O O O O O O O O La Zr O O", "substrate_atoms": 96, "positions_from_the_learned_potential_A": [[-3.39, 7.21, 6.96], [-0.85, 2.98, 7.63], [1.35, 6.0, 7.57], [1.05, 3.77, 6.83], [-4.75, 10.28, 8.9], [2.06, 3.31, 8.82], [-2.25, 6.4, 8.98], [-6.77, 7.34, 9.12], [1.14, 4.06, 10.81], [-5.69, 6.37, 10.92], [-1.18, 3.18, 10.92], [-3.5, 7.07, 11.04], [-6.91, 7.07, 12.75], [0.0, 0.0, 12.87], [2.23, 3.18, 12.87], [-4.55, 10.44, 12.98], [-3.39, 7.26, 14.7], [-1.16, 3.18, 14.81], [-5.71, 6.37, 14.81], [1.03, 3.89, 14.92], [-4.68, 10.26, 16.64], [-6.86, 9.55, 16.75], [0.0, 0.0, 16.75], [-6.78, 7.26, 16.87], [1.16, 4.07, 18.58], [-5.71, 6.37, 18.7], [-1.16, 3.18, 18.7], [-3.52, 7.07, 18.81], [-6.91, 7.07, 20.53], [0.0, 0.0, 20.64], [-6.86, 9.55, 20.64], [-4.55, 10.44, 20.75], [-3.39, 7.26, 22.47], [-1.16, 3.18, 22.58], [-5.71, 6.37, 22.58], [1.03, 3.89, 22.7], [-4.74, 10.31, 24.32], [2.18, 3.21, 24.62], [-0.03, 0.05, 24.59], [-6.79, 7.28, 24.6], [1.17, 4.12, 26.42], [-5.75, 6.37, 26.51], [-1.12, 3.29, 26.61], [-3.53, 7.04, 26.55], [-6.99, 7.42, 28.07], [-8.77, 6.21, 27.77], [1.95, 3.53, 28.91], [-4.59, 10.46, 28.24], [-1.08, 0.84, 6.96], [-3.17, 9.35, 7.63], [-5.43, 6.0, 7.57], [-1.27, 10.14, 6.83], [-2.43, 3.92, 8.9], [-4.72, 3.31, 8.82], [-9.03, 6.4, 8.98], [0.01, 7.34, 9.12], [-5.64, 4.06, 10.81], [1.09, 6.37, 10.92], [-3.5, 9.55, 10.92], [3.27, 7.07, 11.04], [-0.13, 7.07, 12.75], [-2.32, 6.37, 12.87], [-4.55, 3.18, 12.87], [-2.23, 4.07, 12.98], [-1.07, 0.89, 14.7], [-3.48, 9.55, 14.81], [1.07, 6.37, 14.81], [-1.29, 10.26, 14.92], [-2.36, 3.89, 16.64], [-0.09, 9.55, 16.75], [-2.32, 6.37, 16.75], [-0.0, 7.26, 16.87], [-5.62, 4.07, 18.58], [1.07, 6.37, 18.7], [-3.48, 9.55, 18.7], [3.26, 7.07, 18.81], [-0.13, 7.07, 20.53], [-2.32, 6.37, 20.64], [-0.09, 9.55, 20.64], [-2.23, 4.07, 20.75], [-1.07, 0.89, 22.47], [-3.48, 9.55, 22.58], [1.07, 6.37, 22.58], [-1.29, 10.26, 22.7], [-2.32, 3.87, 24.44], [-4.5, 3.2, 24.52], [-2.31, 6.33, 24.53], [-0.01, 7.27, 24.62], [-5.63, 4.08, 26.3], [0.92, 6.37, 26.56], [-3.49, 9.51, 26.31], [3.12, 7.15, 26.56], [-0.02, 6.94, 28.51], [-2.21, 6.41, 28.33], [-0.03, 9.35, 28.27], [-2.31, 4.13, 28.6], [-3.11, 7.37, 49.14], [-1.07, 10.08, 49.17], [-5.38, 6.61, 48.91], [-2.96, 9.45, 48.83], [-3.4, 11.51, 48.59], [-5.15, 9.05, 48.6], [-4.22, 3.19, 47.2], [-1.98, 6.32, 47.13], [-8.61, 6.16, 47.01], [-6.31, 9.5, 46.99], [-4.38, 5.68, 47.13], [0.12, 7.25, 47.01], [3.14, 5.15, 47.01], [-6.95, 7.48, 47.23], [-2.38, 9.01, 47.02], [-1.83, 3.88, 47.13], [-3.28, 11.63, 45.49], [-0.58, 1.11, 45.75], [1.2, 3.66, 45.74], [-5.15, 8.98, 45.48], [1.46, 6.35, 45.44], [-5.26, 6.26, 45.13], [-3.04, 9.47, 45.13], [-0.9, 3.21, 45.4], [-2.94, 7.42, 44.88], [-1.05, 5.26, 44.89], [-2.85, 2.66, 44.87], [-1.08, 10.08, 44.89], [-6.52, 9.53, 43.36], [-8.75, 6.35, 43.36], [-1.97, 6.35, 43.36], [-4.2, 3.16, 43.36], [2.57, 5.54, 43.36], [-6.51, 7.16, 43.36], [-3.8, 5.26, 43.36], [-0.14, 7.43, 43.36], [-0.08, 2.64, 43.36], [-3.86, 10.05, 43.36], [-1.03, 5.27, 41.81], [-2.9, 7.43, 41.81], [-1.08, 10.05, 41.81], [-2.86, 2.64, 41.81], [-5.36, 6.35, 41.48], [1.42, 6.35, 41.48], [-0.81, 3.16, 41.48], [-3.13, 9.53, 41.48], [-0.59, 1.06, 41.16], [-3.35, 11.63, 41.16], [-5.17, 9.01, 41.16], [1.24, 3.68, 41.16], [-4.2, 3.16, 39.61], [-1.97, 6.35, 39.61], [-8.75, 6.35, 39.61], [-6.52, 9.53, 39.61], [-4.2, 5.54, 39.61], [0.27, 7.16, 39.61], [2.98, 5.26, 39.6], [-6.91, 7.43, 39.61], [-2.4, 9.01, 39.61], [-1.54, 3.68, 39.61], [-3.35, 11.63, 38.05], [-0.59, 1.06, 38.05], [1.24, 3.68, 38.05], [-5.18, 9.01, 38.05], [1.42, 6.35, 37.73], [-5.36, 6.35, 37.73], [-3.13, 9.53, 37.73], [-0.81, 3.16, 37.73], [-2.91, 7.43, 37.41], [-1.03, 5.27, 37.41], [-2.86, 2.64, 37.4], [-1.08, 10.05, 37.41], [-6.52, 9.53, 35.85], [-8.75, 6.35, 35.85], [-1.97, 6.35, 35.85], [-4.2, 3.16, 35.85], [2.57, 5.54, 35.85], [-6.51, 7.16, 35.85], [-3.8, 5.26, 35.85], [-0.14, 7.43, 35.86], [-0.08, 2.64, 35.85], [-3.86, 10.05, 35.85], [-1.04, 5.25, 34.35], [-2.96, 7.45, 34.36], [-1.08, 10.06, 34.32], [-2.87, 2.66, 34.34], [-5.25, 6.32, 34.03], [1.43, 6.32, 33.8], [-0.88, 3.21, 33.85], [-3.06, 9.47, 34.03], [-0.59, 1.1, 33.55], [-3.28, 11.65, 33.79], [-5.18, 9.0, 33.74], [1.2, 3.68, 33.54], [-4.14, 3.16, 32.11], [-1.93, 6.27, 31.91], [-8.62, 6.17, 32.27], [-6.38, 9.52, 32.21], [-4.28, 5.6, 32.11], [0.14, 7.24, 32.23], [3.14, 5.16, 32.2], [-6.98, 7.49, 32.07], [-2.37, 8.97, 32.15], [-1.82, 3.85, 32.12], [-3.21, 11.48, 30.85], [-5.03, 8.91, 30.83], [-5.53, 6.47, 30.28], [-3.08, 9.43, 30.34], [-3.02, 7.36, 29.96], [-1.06, 10.09, 29.92]], "relaxed_positions_A": [[-3.39, 7.21, 6.96], [-0.85, 2.98, 7.63], [1.35, 6.0, 7.57], [1.05, 3.77, 6.83], [-4.75, 10.28, 8.9], [2.06, 3.31, 8.82], [-2.25, 6.4, 8.98], [-6.77, 7.34, 9.12], [1.14, 4.06, 10.81], [-5.69, 6.37, 10.92], [-1.18, 3.18, 10.92], [-3.5, 7.07, 11.04], [-6.91, 7.07, 12.75], [0.0, 0.0, 12.87], [2.23, 3.18, 12.87], [-4.55, 10.44, 12.98], [-3.39, 7.26, 14.7], [-1.16, 3.18, 14.81], [-5.71, 6.37, 14.81], [1.03, 3.89, 14.92], [-4.68, 10.26, 16.64], [-6.86, 9.55, 16.75], [0.0, 0.0, 16.75], [-6.78, 7.26, 16.87], [1.16, 4.07, 18.58], [-5.71, 6.37, 18.7], [-1.16, 3.18, 18.7], [-3.52, 7.07, 18.81], [-6.91, 7.07, 20.53], [0.0, 0.0, 20.64], [-6.86, 9.55, 20.64], [-4.55, 10.44, 20.75], [-3.39, 7.26, 22.47], [-1.16, 3.18, 22.58], [-5.71, 6.37, 22.58], [1.03, 3.89, 22.7], [-4.69, 10.28, 24.39], [2.21, 3.18, 24.57], [-0.02, 0.04, 24.54], [-6.77, 7.25, 24.65], [1.05, 4.19, 26.29], [-5.65, 6.4, 26.55], [-1.26, 3.27, 26.63], [-3.46, 7.08, 26.65], [-7.04, 7.04, 28.29], [-8.96, 6.15, 27.73], [2.55, 2.93, 27.71], [-4.45, 10.38, 28.3], [-1.08, 0.84, 6.96], [-3.17, 9.35, 7.63], [-5.43, 6.0, 7.57], [-1.27, 10.14, 6.83], [-2.43, 3.92, 8.9], [-4.72, 3.31, 8.82], [-9.03, 6.4, 8.98], [0.01, 7.34, 9.12], [-5.64, 4.06, 10.81], [1.09, 6.37, 10.92], [-3.5, 9.55, 10.92], [3.27, 7.07, 11.04], [-0.13, 7.07, 12.75], [-2.32, 6.37, 12.87], [-4.55, 3.18, 12.87], [-2.23, 4.07, 12.98], [-1.07, 0.89, 14.7], [-3.48, 9.55, 14.81], [1.07, 6.37, 14.81], [-1.29, 10.26, 14.92], [-2.36, 3.89, 16.64], [-0.09, 9.55, 16.75], [-2.32, 6.37, 16.75], [-0.0, 7.26, 16.87], [-5.62, 4.07, 18.58], [1.07, 6.37, 18.7], [-3.48, 9.55, 18.7], [3.26, 7.07, 18.81], [-0.13, 7.07, 20.53], [-2.32, 6.37, 20.64], [-0.09, 9.55, 20.64], [-2.23, 4.07, 20.75], [-1.07, 0.89, 22.47], [-3.48, 9.55, 22.58], [1.07, 6.37, 22.58], [-1.29, 10.26, 22.7], [-2.33, 3.87, 24.44], [-4.52, 3.2, 24.52], [-2.34, 6.34, 24.54], [-0.04, 7.28, 24.62], [-5.47, 4.1, 26.42], [0.84, 6.48, 26.56], [-3.26, 9.52, 26.26], [3.08, 7.14, 26.5], [-0.03, 6.88, 28.58], [-2.27, 6.41, 28.57], [-0.01, 9.27, 28.43], [-2.3, 4.1, 28.69], [-3.03, 7.15, 49.43], [-0.99, 9.86, 49.45], [-5.3, 6.39, 49.2], [-2.87, 9.23, 49.12], [-3.32, 11.29, 48.88], [-5.07, 8.83, 48.89], [-4.14, 2.97, 47.48], [-1.9, 6.1, 47.42], [-8.53, 5.94, 47.3], [-6.23, 9.28, 47.28], [-4.3, 5.46, 47.42], [0.2, 7.03, 47.3], [3.22, 4.93, 47.3], [-6.87, 7.26, 47.52], [-2.3, 8.79, 47.31], [-1.75, 3.66, 47.42], [-3.2, 11.41, 45.78], [-0.5, 0.89, 46.04], [1.28, 3.44, 46.03], [-5.07, 8.76, 45.77], [1.54, 6.13, 45.72], [-5.18, 6.04, 45.42], [-2.96, 9.25, 45.42], [-0.82, 2.99, 45.68], [-2.86, 7.2, 45.17], [-0.97, 5.04, 45.18], [-2.77, 2.44, 45.16], [-1.0, 9.86, 45.17], [-6.44, 9.31, 43.65], [-8.66, 6.13, 43.65], [-1.89, 6.13, 43.65], [-4.12, 2.94, 43.65], [2.65, 5.32, 43.65], [-6.43, 6.94, 43.65], [-3.72, 5.04, 43.65], [-0.05, 7.21, 43.65], [0.0, 2.42, 43.65], [-3.78, 9.83, 43.65], [-0.95, 5.05, 42.09], [-2.82, 7.21, 42.1], [-1.0, 9.83, 42.1], [-2.78, 2.42, 42.1], [-5.28, 6.13, 41.77], [1.5, 6.12, 41.77], [-0.73, 2.94, 41.77], [-3.05, 9.31, 41.77], [-0.51, 0.84, 41.45], [-3.27, 11.41, 41.45], [-5.09, 8.79, 41.45], [1.32, 3.46, 41.45], [-4.12, 2.94, 39.89], [-1.89, 6.13, 39.89], [-8.66, 6.13, 39.89], [-6.43, 9.31, 39.89], [-4.12, 5.32, 39.89], [0.35, 6.94, 39.9], [3.06, 5.04, 39.89], [-6.83, 7.21, 39.9], [-2.31, 8.79, 39.9], [-1.46, 3.46, 39.89], [-3.27, 11.41, 38.34], [-0.51, 0.84, 38.34], [1.32, 3.46, 38.34], [-5.1, 8.79, 38.34], [1.5, 6.13, 38.02], [-5.27, 6.12, 38.02], [-3.05, 9.31, 38.02], [-0.73, 2.94, 38.02], [-2.83, 7.21, 37.69], [-0.95, 5.05, 37.7], [-2.78, 2.42, 37.69], [-1.0, 9.83, 37.69], [-6.44, 9.31, 36.14], [-8.66, 6.13, 36.14], [-1.89, 6.13, 36.14], [-4.12, 2.94, 36.14], [2.65, 5.32, 36.14], [-6.43, 6.94, 36.14], [-3.72, 5.04, 36.14], [-0.05, 7.21, 36.15], [0.0, 2.42, 36.14], [-3.78, 9.83, 36.14], [-0.95, 5.04, 34.62], [-2.84, 7.21, 34.59], [-0.99, 9.83, 34.59], [-2.79, 2.42, 34.6], [-5.18, 6.06, 34.34], [1.51, 6.11, 34.1], [-0.81, 2.99, 34.14], [-2.96, 9.25, 34.34], [-0.52, 0.89, 33.81], [-3.19, 11.42, 34.04], [-5.07, 8.74, 34.02], [1.27, 3.45, 33.8], [-4.07, 2.94, 32.39], [-1.88, 6.07, 32.3], [-8.55, 5.96, 32.54], [-6.26, 9.29, 32.55], [-4.25, 5.37, 32.38], [0.19, 7.03, 32.52], [3.21, 4.94, 32.52], [-6.87, 7.26, 32.33], [-2.33, 8.83, 32.41], [-1.75, 3.64, 32.41], [-3.24, 11.3, 31.04], [-5.08, 8.84, 30.95], [-5.4, 6.31, 30.58], [-3.03, 9.25, 30.61], [-3.07, 7.16, 30.3], [-1.06, 9.93, 30.12]], "largest_force_eV_per_A": 0.073}, "notes_on_the_results": {"warnings": ["In the slab of La₂Zr₂O₇, the elements' potentials have shifted from the bulk's by amounts that differ by 0.33 eV, and their mean places its edges.", "La₂Zr₂O₇'s bare levels, and so the dipole, are those of its partly filled plane, and may be far from a real surface's. So may the line-up, where the crystals hardly bond."]}, "run_times": ["structure search with the learned potential PET-MAD and D3 (206 atoms): 531 s on 16 vCPUs (AMD EPYC).", "r²SCAN+rVV10 potentials and edges of a bulk crystal in our DFT code, 2 runs (8 to 22 atoms): 5 to 9 s each on 16 vCPUs (AMD EPYC).", "HSE06 band edges of a bulk crystal in our DFT code (8 atoms): 9 s on 16 vCPUs (AMD EPYC).", "HSE06 band edges of a bulk crystal in our DFT code (22 atoms): 13 s on 60 vCPUs (AMD EPYC).", "r²SCAN+rVV10 relaxation of a slab in our DFT code, 3 runs (96 to 206 atoms): 71 to 2,541 s each on 16 vCPUs (AMD EPYC).", "r²SCAN+rVV10 single point of a slab in our DFT code, 3 runs (96 to 206 atoms): 59 to 585 s each on 16 vCPUs (AMD EPYC)."]}